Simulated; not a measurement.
{"formula": "La2AgIn", "space_group": "P4/mmm", "property": "phonon-limited electrical resistivity", "method": {"name": "An attempt at harmonic phonons and their coupling to the electrons by linear response in r²SCAN, without spin–orbit coupling", "program": "dft", "known_error": "In our tests, several metals that have been made had an imaginary phonon in PBEsol, and of the 48 that didn't, three had one in r²SCAN."}, "notes": ["The run wasn't on the structure given, but on the one to which it relaxes again in r²SCAN without moments."], "caution": "The crystal's structure or ground state is in some doubt; see the notes after the results.", "values": {"resistivity_300K_microohm_cm": null}, "structure": {"cell": {"a": 3.807, "c": 8.098}, "sites": [["La", "2g", 0, 0, 0.2402], ["Ag", "1c", 0.5, 0.5, 0], ["In", "1d", 0.5, 0.5, 0.5]], "relaxed_in": "r²SCAN", "starting_structure": "a guess, made by putting other elements into another crystal's structure, and relaxing or resizing it with learned potentials"}, "ground_state": {"method": "r²SCAN", "program": "dft", "energy_above_hull_meV_per_atom": 18, "magnetic_order": "ferromagnetic", "kind_of_order_is_decided_in_this_method": false}, "notes_on_the_results": {"notes": ["No value is given. The ground state has moments, which a run in PBEsol didn't keep, and this calculation is of the crystal without them.", "In r²SCAN it has an imaginary harmonic phonon, of 3.5i meV at q = (0.5, 0, 0) in the reciprocal axes of the cell that is given. The crystal may distort, or be held by its atoms' own motion, or the functional may be wrong. A mode this small can also come from too few k-points. In that phonon, Ag has 39% of the atoms' mean square displacement, In 34% and La 27%. That displacement is 73% in the plane of a and b and 27% along c. Of the mean square motion between Ag and its nearest neighbours (La), 4% is along the bonds and the rest across them. There were 2 runs, in which the phonons' mesh, the k-points and the Fermi surface's mesh stood for supercells of the following widths. At 11, 34 and 91 Å, a calculated phonon was imaginary, at 1.3i meV. At 13, 27 and 108 Å, a calculated phonon was imaginary, at 3.5i meV.", "The remaining notes are on the crystal's structure and ground state.", "Learned potentials relaxed some other structures of this formula and put them higher, and DFT didn't calculate them, so one may still be lower.", "The magnetic order is undecided, since the lowest states are too close to rank with confidence. DFT often gives a metal weak moments that the real one lacks, so this one's may not be real."]}, "run_times": {"this_property": ["r²SCAN single point (4 atoms, 72 k-points): 6 s on 4 vCPUs (Intel Xeon).", "r²SCAN relaxation (4 atoms, 294 k-points, 4 steps): 15 s on 4 vCPUs (Intel Xeon).", "r²SCAN relaxation (4 atoms, 1,960 k-points, 4 steps): 13 s on 16 vCPUs (Intel Xeon).", "r²SCAN DFPT electron–phonon coupling with its ground state, Boltzmann resistivity and Eliashberg equations, completed despite an imaginary phonon (4 atoms, 486 k-points, 18-point q-mesh, 9,216-point fine k- and q-mesh): 14 min on 16 vCPUs (Intel Xeon).", "r²SCAN DFPT electron–phonon coupling with its ground state, Boltzmann resistivity and Eliashberg equations, stopped early after an imaginary phonon (4 atoms, 128 k-points, 16-point q-mesh): 58 s on 16 vCPUs (Intel Xeon).", "Together these used 3.9 vCPU-hours."]}}